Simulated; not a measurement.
{"formula": "Ca5Pt3", "space_group": "I4/mcm", "property": "plasma frequency and Fermi velocity", "method": {"name": "r²SCAN", "program": "The DFT code and BoltzTraP2 26.3.1", "known_error": "In our tests on 28 metals, its plasma frequencies missed the measured ones by 13% in the median and were mostly too high, most of all in the magnets Fe and FeSn, at 1.7 and 2.6 times the measured."}, "notes": ["BoltzTraP2 interpolated the bands from 330 irreducible k-points. The sums over the Fermi surface are at 300 K, without spin–orbit coupling. The plasma frequency is Drude's, unscreened. All electrons are taken to have one mean free path λ, which isn't calculated. Correlations that make electrons heavier are left out.", "The remaining notes are on the crystal's structure and ground state.", "A crystal with this formula and space group has been made, but this one began from another, predicted structure, and needn't have the same arrangement of atoms."], "structure": {"cell": {"a": 7.565, "c": 14.104}, "sites": [["Ca", "4c", 0, 0, 0], ["Ca", "16l", 0.1734, 0.6734, 0.1417], ["Pt", "4a", 0, 0, 0.25], ["Pt", "8h", 0.3738, 0.8738, 0]], "relaxed_in": "r²SCAN", "starting_structure": "a guess, made by putting other elements into another crystal's structure, and relaxing or resizing it with learned potentials"}, "values": {"plasma_frequency_eV": 2.44, "rms_fermi_velocity_1e5_m_per_s": 3.89, "resistivity_times_mean_free_path_1e-16_ohm_m2": 34.3, "lowest_plasma_frequency_eV": 2.37, "highest_plasma_frequency_eV": 2.57, "resistivity_times_mean_free_path_along_best_axis_1e-16_ohm_m2": 29.7, "resistivity_times_mean_free_path_along_worst_axis_1e-16_ohm_m2": 37.2}, "ground_state": {"method": "r²SCAN", "program": "dft", "energy_above_hull_meV_per_atom": 7, "magnetic_order": "none"}, "notes_on_the_results": {"notes": ["The plasma frequency is 2.37 eV in the ab plane and 2.57 along c, with a root mean square of 2.44. On their own k-mesh, these sums have 0.38 states per eV and atom at the Fermi level.", "The resistivity times λ is 37.2 × 10⁻¹⁶ Ω m² in the ab plane and 29.7 along c, with a harmonic mean of 34.3."]}, "run_times": {"this_property": ["r²SCAN single point with band energies, 7 runs (16 atoms, 147 k-points): from 15 s (bands at 27 k-points) to 1.7 min (bands at 320 k-points) on 16 vCPUs, summing to 5.8 min.", "BoltzTraP2, band interpolation and Boltzmann transport, 4 runs (16 atoms, 7 bands): from 2 s (27 irreducible k-points) to 3 s (330 irreducible k-points) on 4 vCPUs (Intel Xeon), summing to 11 s.", "Together these used 94 vCPU-minutes."]}}